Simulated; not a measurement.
{"material": "Fm-3m LaP(100) on Pnma SrZrO₃(010)", "family": "junctions of semiconductors and insulators", "design": {"substrate": "SrZrO3", "film": "LaP", "fit": 1}, "method": "One abrupt interface between two stoichiometric slabs in vacuum, at 0 K, with the film strained to the substrate. Indices are on the axes of each space group's standard setting. Each crystal was relaxed beforehand in r²SCAN+rVV10 in VASP. The learned potential PET-MAD ranked its faces and endings, and with D3 chose the arrangement, and but for magnetic metals and some other magnets set the film's thinning and inner displacements and each slab's far face, which DFT holds as they are. r²SCAN+rVV10 in our DFT code (PAW, 480 eV, dipole correction) relaxed up to 6 Å on each side of the interface, and the same atoms of each slab alone, for up to three pairs of endings. The values are those of the pair with the highest work of separation less the cost of its two cuts, which is the potential's less what the bare slabs gain in DFT. Band edges are those of the unstrained bulk crystals in HSE06, plus any spin–orbit shift from r²SCAN in VASP, lined up by the atoms' potentials in each slab's middle, and followed to the interface along any field there.", "check_against_measurements": {"summary": "The valence offsets were compared with published measurements on 103 pairs, whatever face was measured, and the conduction offsets on 40, many of them derived from measured gaps. They were 0.91 and 0.93 eV off (root mean square). Half of the valence offsets were within 0.38 eV, but 19 missed by over 1 eV, and the worst by 3.9 eV. Sorted afterwards, those with a face that is said to be made neutral by a partly filled plane, or with a warning of a field, did no better than predicting no change, and those with a gap of over 6 eV were about 1.2 eV off. The work and the dipole are unchecked. About a fifth of the library was added after this comparison: most of its magnets, ordered alloys and semimetals, every crystal of over 24 atoms, and those with Pr, Nd or a noble gas.", "properties": {"valence offset": {"bar": "missed, with a mean error in a change of 0.92 eV, against a bar of 0.35 and 1.76 for predicting no change", "least_change_taken_as_resolved": "0.95 eV"}, "conduction offset": {"bar": "missed, with a mean error in a change of 0.70 eV, against a bar of 0.35 and 1.42 for predicting no change", "least_change_taken_as_resolved": "0.95 eV"}}}, "known_limit": "Our DFT code often warns that a k-mesh, which is shifted off Γ, lacks the crystal's symmetry. For 107 bulk crystals with that warning, the HSE06 gaps were within 0.1 eV of VASP's. Its effect on the slabs is untested.", "warnings": ["Nothing tests how far the two crystals would react in time, or whether this interface could be grown. Other faces, endings or oxygen contents can give very different values."], "caution": "Some of these results are doubtful; see the notes after them.", "substrate": {"formula": "SrZrO3", "space_group": "Pnma", "lattice_lengths_A": [5.826, 8.203, 5.782], "face": "(010)", "cells_in_the_ending": 1, "outer_planes_before_relaxing": "O₂, Zr₂ at 0.3 Å, O₂ at 0.6 Å, Sr₂O₂ at 2.4 Å", "on_the_relaxed_bare_face": "each element's outermost atom lies at a depth of 0.0 Å for O, 0.3 Å for Zr and 2.1 Å for Sr", "hse06_gap_eV": 5.3, "r2scan_rvv10_gap_without_spin_orbit_coupling_eV": 4.28, "spin_orbit_coupling_included": true, "bare_ionisation_energy_eV": 6.74, "bare_electron_affinity_eV": 1.44}, "film": {"formula": "LaP", "space_group": "Fm-3m", "lattice_lengths_A": [6.05, 6.05, 6.05], "face": "(100)", "cells_in_the_ending": 1, "outer_planes_before_relaxing": "LaP, LaP at 3.0 Å", "on_the_relaxed_bare_face": "each element's outermost atom lies at a depth of 0.0 Å for P and 0.0 Å for La", "note": "The lattice lengths are the unstrained crystal's, and the bare levels the strained film's.", "hse06_gap_eV": 0.07, "r2scan_rvv10_gap_without_spin_orbit_coupling_eV": 0.05, "spin_orbit_coupling_included": true, "bare_ionisation_energy_eV": 3.61, "bare_electron_affinity_eV": 3.54}, "fit": "2 cells of LaP(100) on 1 of SrZrO₃(010), with [010] along [001], in 33.7 Å² and 82 atoms; the film is strained by −3.7% and −4.4% in the plane and +0.2% along its normal", "values": {"valence_offset_eV": 4.17, "conduction_offset_eV": -1.06, "work_of_separation_J_per_m2": 2.04, "shortest_distance_across_A": 2.56, "interface_dipole_eV": 1.04, "alignment": "straddling (type I), with the lower conduction edge in LaP and the higher valence edge in LaP"}, "standard_errors": {}, "definitions": {"valence_offset_eV": "The film's valence edge less the substrate's.", "conduction_offset_eV": "The film's conduction edge less the substrate's.", "work_of_separation_J_per_m2": "The energy to part the interface into two relaxed slabs, with the film still strained.", "shortest_distance_across_A": "The shortest distance between an atom of the substrate and one of the film.", "interface_dipole_eV": "How far joining raises the film's levels against the substrate's, from where a common vacuum level puts them."}, "search": ["the learned potential PET-MAD, with D3's dispersion, relaxed 32 placings of 2 pairs of endings, and has a work of separation of 2.14 J/m² for this one", "SrZrO₃ ends, before relaxing and in one cell of its face, in O₂, Zr₂ at 0.3 Å, O₂ at 0.6 Å, Sr₂O₂ at 2.4 Å", "LaP ends, before relaxing and in one cell of its face, in LaP, LaP at 3.0 Å"], "other_endings": ["in the same DFT with SrZrO₃ ending in Sr₂O₂, O₂ at 1.7 Å, Zr₂ at 2.1 Å, O₂ at 2.4 Å, which ranks 0.48 J/m² behind: valence offset +3.97 eV, conduction offset −1.26 eV, dipole +2.30 eV and work of separation 1.57 J/m², with a bare ionisation energy of 5.28 eV for SrZrO₃ and La–O nearest across (its joined cell's furthest atom, of Sr, moved 0.25 Å)"], "bonding": "shortest distance across 2.56 Å (La–O, the film's atom first); contacts within 1.17 times their covalent radii and 0.7 Å of both atoms' shortest: La–O 11.9 per nm² at 2.56–2.99 Å, P–Zr 5.9 per nm² at 2.65 Å", "structure": {"cell_A": [[5.782, 0.0, 0.0], [0.0, 5.826, 0.0], [0.0, 0.0, 56.0]], "symbols": "Sr Sr O O O O Zr Zr O O Sr Sr O O O O Zr Zr O O Sr Sr O O O O Zr Zr O O Sr Sr O O O O Zr Zr O O Sr Sr O O O O Zr Zr O O La P La P La P La P La P La P La P La P La P La P La P La P La P La P La P La P", "substrate_atoms": 50, "positions_from_the_learned_potential_A": [[3.01, 0.24, 7.12], [5.67, 3.15, 7.13], [3.27, 2.74, 6.98], [5.4, 5.65, 6.98], [1.16, 1.74, 8.72], [1.73, 4.65, 8.72], [0.01, 0.02, 8.98], [2.88, 2.93, 8.98], [4.62, 4.08, 9.28], [4.06, 1.17, 9.28], [2.91, 5.64, 11.09], [5.76, 2.73, 11.09], [2.48, 3.03, 11.07], [0.41, 0.12, 11.07], [4.12, 1.24, 12.8], [4.55, 4.15, 12.8], [2.89, 2.91, 13.11], [0.0, 0.0, 13.11], [1.66, 4.59, 13.43], [1.23, 1.67, 13.43], [2.86, 0.18, 15.16], [0.04, 3.09, 15.16], [3.31, 2.81, 15.16], [5.36, 5.72, 15.16], [1.23, 1.67, 16.9], [1.66, 4.59, 16.9], [0.0, 0.0, 17.21], [2.89, 2.91, 17.21], [4.55, 4.15, 17.53], [4.12, 1.24, 17.53], [2.93, 5.65, 19.26], [5.75, 2.74, 19.26], [2.47, 3.02, 19.26], [0.42, 0.11, 19.26], [4.12, 1.23, 21.03], [4.56, 4.14, 21.03], [2.88, 2.91, 21.3], [0.01, 5.82, 21.3], [1.66, 4.58, 21.62], [1.22, 1.67, 21.62], [2.88, 0.18, 23.36], [0.01, 3.09, 23.35], [3.25, 2.8, 23.36], [5.42, 5.72, 23.36], [1.13, 1.76, 25.24], [1.76, 4.67, 25.23], [5.76, 0.03, 25.42], [2.91, 2.95, 25.42], [4.72, 3.98, 25.55], [3.95, 1.07, 25.56], [2.9, 2.95, 48.97], [2.9, 0.04, 49.02], [2.9, 0.03, 45.99], [2.9, 2.95, 46.03], [2.9, 2.94, 43.0], [2.9, 0.03, 43.0], [2.9, 0.03, 39.97], [2.9, 2.94, 39.97], [2.9, 2.94, 36.94], [2.9, 0.03, 36.94], [2.9, 0.03, 33.9], [2.9, 2.94, 33.9], [2.89, 2.95, 30.92], [2.91, 0.04, 30.82], [2.93, 0.04, 27.63], [2.84, 2.95, 28.04], [0.01, 0.04, 48.97], [0.01, 2.95, 49.02], [0.01, 2.95, 45.99], [0.0, 0.03, 46.03], [0.0, 0.03, 43.0], [0.0, 2.94, 43.0], [0.0, 2.94, 39.97], [0.0, 0.03, 39.97], [0.0, 0.03, 36.94], [0.0, 2.94, 36.94], [0.0, 2.94, 33.9], [0.0, 0.03, 33.9], [0.01, 0.03, 30.92], [5.78, 2.95, 30.82], [5.75, 2.95, 27.61], [0.06, 0.03, 28.04]], "relaxed_positions_A": [[3.01, 0.24, 7.12], [5.67, 3.15, 7.13], [3.27, 2.74, 6.98], [5.4, 5.65, 6.98], [1.16, 1.74, 8.72], [1.73, 4.65, 8.72], [0.01, 0.02, 8.98], [2.88, 2.93, 8.98], [4.62, 4.08, 9.28], [4.06, 1.17, 9.28], [2.91, 5.64, 11.09], [5.76, 2.73, 11.09], [2.48, 3.03, 11.07], [0.41, 0.12, 11.07], [4.12, 1.24, 12.8], [4.55, 4.15, 12.8], [2.89, 2.91, 13.11], [0.0, 0.0, 13.11], [1.66, 4.59, 13.43], [1.23, 1.67, 13.43], [2.86, 0.18, 15.16], [0.04, 3.09, 15.16], [3.31, 2.81, 15.16], [5.36, 5.72, 15.16], [1.23, 1.67, 16.9], [1.66, 4.59, 16.9], [0.0, 0.0, 17.21], [2.89, 2.91, 17.21], [4.55, 4.15, 17.53], [4.12, 1.24, 17.53], [2.93, 5.65, 19.26], [5.75, 2.74, 19.26], [2.47, 3.02, 19.26], [0.42, 0.11, 19.26], [4.12, 1.24, 21.01], [4.55, 4.15, 21.01], [2.88, 2.91, 21.31], [0.01, 5.83, 21.31], [1.67, 4.59, 21.62], [1.22, 1.68, 21.62], [2.87, 0.18, 23.37], [0.02, 3.09, 23.37], [3.28, 2.8, 23.36], [5.4, 5.72, 23.36], [1.16, 1.74, 25.22], [1.73, 4.65, 25.22], [5.76, 0.03, 25.41], [2.92, 2.94, 25.41], [4.7, 4.0, 25.59], [3.97, 1.09, 25.59], [2.9, 2.95, 49.08], [2.9, 0.04, 49.13], [2.9, 0.04, 46.1], [2.89, 2.95, 46.14], [2.89, 2.94, 43.11], [2.89, 0.03, 43.11], [2.89, 0.03, 40.08], [2.89, 2.94, 40.08], [2.89, 2.94, 37.04], [2.89, 0.03, 37.04], [2.89, 0.03, 34.01], [2.89, 2.94, 34.01], [2.89, 2.94, 30.97], [2.91, 0.03, 30.89], [2.94, 0.04, 27.68], [2.82, 2.94, 28.06], [0.01, 0.04, 49.08], [0.01, 2.95, 49.13], [0.0, 2.95, 46.1], [0.0, 0.04, 46.14], [0.0, 0.03, 43.11], [0.0, 2.94, 43.11], [0.0, 2.94, 40.08], [0.0, 0.03, 40.08], [0.0, 0.03, 37.04], [0.0, 2.94, 37.04], [0.0, 2.94, 34.01], [0.0, 0.03, 34.01], [0.01, 0.03, 30.97], [5.77, 2.94, 30.89], [5.73, 2.95, 27.67], [0.07, 0.03, 28.06]], "largest_force_eV_per_A": 0.077}, "notes_on_the_results": {"warnings": ["In the slab of LaP, the elements' potentials have shifted from the bulk's by amounts that differ by 0.34 eV, and their mean places its edges.", "r²SCAN all but closes LaP's gap, so its edges are less sure."]}, "run_times": ["structure search with the learned potential PET-MAD and D3 (82 atoms): 218 s on 16 vCPUs (AMD EPYC).", "r²SCAN+rVV10 potentials and edges of a bulk crystal in our DFT code, 2 runs (2 to 20 atoms): 5 to 7 s each on 16 vCPUs (AMD EPYC).", "HSE06 band edges of a bulk crystal in our DFT code (20 atoms): 8 s on 60 vCPUs (AMD EPYC).", "HSE06 band edges of a bulk crystal in our DFT code (2 atoms): 6 s on 16 vCPUs (AMD EPYC).", "r²SCAN+rVV10 relaxation of a slab in our DFT code, 5 runs (32 to 82 atoms): 58 to 656 s each on 16 vCPUs (AMD EPYC, Intel Xeon).", "r²SCAN+rVV10 single point of a slab in our DFT code, 5 runs (32 to 82 atoms): 19 to 249 s each on 16 vCPUs (AMD EPYC, Intel Xeon)."]}